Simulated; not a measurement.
{"formula": "Tl2Po5", "space_group": "C2/m", "property": "orbital make-up of the electronic states", "method": {"name": "r²SCAN+rVV10, with Löwdin's projections of the states", "program": "our DFT code", "known_error": "In our tests on 61 crystals, our DFT code and VASP agreed within 0.05 eV on a centre and 1 point on a share nine times in ten, but another choice of orbitals often changes a share by 10 to 60% of itself, and typically moves a centre by 0.1 eV, or by 0.3 for an early metal's d and 0.7 for a metal's p."}, "notes": ["Our DFT code projects the states on free atoms' orbitals, made orthogonal by Löwdin's method, and our own script averages over energy, so counts and shares are approximate.", "A shell's centre is the mean energy of the middle 80% of its filled states, over all its element's atoms, and its marks are the means around their 10% and 90% points. Its count includes its share of the bonds, so a formally empty shell has one too.", "Energies are from the Fermi level, and states are counted down to −17 eV. A shell may have gaps between its marks, so its centre is a mean and needn't be a level. Weight in a distant band can pull a mark far out, and the centre too.", "Densities of states are of both spins, and are converged to about 5%, except beside narrow peaks and in dips. Those at the Fermi level are averaged over about 0.1 eV, so beside a steep edge they take in its tail.", "The rest of the states lies in shells that aren't named, such as most elements' outer s, or in no orbital, as between the atoms.", "These states are calculated without spin–orbit coupling, which would split Po 6p and Tl 6p.", "The remaining notes are on the crystal's structure and ground state.", "Nearly all the compounds of Po from which the hull is built are copies of like elements' compounds, so a missing competing phase is likelier than usual."], "values": {"filled_shells": {"Tl 6s": {"electrons_per_atom": 1.9, "centre_eV": -5.28, "lower_mark_eV": -6.2, "upper_mark_eV": -1.5}, "Tl 6p": {"electrons_per_atom": 1.2, "centre_eV": -3.46, "lower_mark_eV": -13.4, "upper_mark_eV": -0.8}, "Po 6p": {"electrons_per_atom": 4.0, "centre_eV": -2.43, "lower_mark_eV": -5.3, "upper_mark_eV": -0.6}}, "states_at_the_fermi_level_per_eV_per_atom": 0.4, "mean_states_per_eV_per_atom_in_ranges_from_the_fermi_level": {"−1.5 to 0 eV": 0.75, "−0.3 to 0 eV": 0.48, "0 to 0.3 eV": 0.29, "0 to 1.5 eV": 0.33}, "shares_at_the_fermi_level_percent": {"Po 6p": 86, "Tl 6p": 6, "Tl 6s": 4, "the rest": 4}, "states_at_the_fermi_level_per_eV_per_atom_of_its_element": {"Tl 6s": 0.053, "Tl 6p": 0.083, "Po 6p": 0.48}}, "structure": {"cell": {"a": 11.466, "b": 8.726, "c": 5.71, "beta": 114.13}, "sites": [["Tl", "4i", 0.283, 0, 0.6163], ["Po", "2a", 0, 0, 0], ["Po", "8j", 0.1089, 0.2695, 0.7779]], "relaxed_in": "r²SCAN+rVV10", "starting_structure": "a guess, made by putting other elements into another crystal's structure, with its cell estimated from like compounds, by learned potentials and a fit to DFT's volumes"}, "ground_state": {"method": "r²SCAN+rVV10", "program": "our DFT code", "energy_above_hull_meV_per_atom": 38, "magnetic_order": "none"}, "notes_on_the_results": {"notes": ["Within 1.5 eV of the Fermi level the density of states, per eV and atom and averaged over about 0.1 eV, is highest (1.09) at −0.90 eV. It stays above half of that from −2.78 to −0.28 eV, which reaches beyond those 1.5 eV. Within 1.5 eV of the Fermi level it is lowest (0.16) at +0.45 eV."]}, "run_times": {"this_property": ["Our DFT code, r²SCAN+rVV10 single point with density of states (7 atoms, 252 k-points, 1,300-point k-mesh for the density of states): 70 s on 16 vCPUs (Intel Xeon)."]}}